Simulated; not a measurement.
{"formula": "GaPO4·H2O", "space_group": "C2/c", "property": "orbital make-up of the electronic states", "method": {"name": "r²SCAN, with Löwdin's projections of the states", "program": "our DFT code", "known_error": "In our tests on 61 crystals, our DFT code and VASP agreed within 0.05 eV on a centre and 1 point on a share nine times in ten, but another choice of orbitals often changes a share by 10 to 60% of itself, and typically moves a centre by 0.1 eV, or by 0.3 for an early metal's d and 0.7 for a metal's p."}, "notes": ["Our DFT code projects the states on free atoms' orbitals, made orthogonal by Löwdin's method, and our own script averages over energy, so counts and shares are approximate.", "A shell's centre is the mean energy of the middle 80% of its filled states, over all its element's atoms, and its marks are the means around their 10% and 90% points. Its count includes its share of the bonds, so a formally empty shell has one too.", "What a shell has below the lowest energy that is counted, as in the 2s bands of N, O and F, is left out, so its count can be short.", "Energies are from the valence-band top, and states are counted down to −12 eV, or −17 for Ga 4s. A shell may have gaps between its marks, so its centre is a mean and needn't be a level. Weight in a distant band can pull a mark far out, and the centre too.", "The shares of the highest filled and the lowest empty state are means over any states that are degenerate with them. Those within 0.3 eV can differ, since a flatter band nearby can outweigh that state.", "The remaining notes are on the crystal's structure and ground state.", "The gap in r²SCAN is typically 20 to 30% too narrow, by our tests."], "caution": "Some of these results are doubtful; see the notes after them.", "values": {"filled_shells": {"Ga 4s": {"electrons_per_atom": 0.5, "centre_eV": -7.56, "lower_mark_eV": -9.0, "upper_mark_eV": -4.1}, "Ga 4p": {"electrons_per_atom": 0.8, "centre_eV": -5.19, "lower_mark_eV": -7.8, "upper_mark_eV": -2.6}, "H 1s": {"electrons_per_atom": 0.4, "centre_eV": -7.59, "lower_mark_eV": -8.8, "upper_mark_eV": -4.7}, "P 3p": {"electrons_per_atom": 1.1, "centre_eV": -5.08, "lower_mark_eV": -7.0, "upper_mark_eV": -2.6}, "O 2p": {"electrons_per_atom": 5.0, "centre_eV": -3.26, "lower_mark_eV": -7.5, "upper_mark_eV": -0.7}}, "shares_within_0.3_eV_of_the_valence_band_top_percent": {"O 2p": 98, "the rest": 1}, "shares_within_0.3_eV_of_the_conduction_band_bottom_percent": {"Ga 4s": 41, "H 1s": 11, "O 2p": 7, "Ga 4p": 2, "P 3p": 1, "the rest": 38}, "shares_of_the_highest_filled_state_percent": {"O 2p": 99, "the rest": 1}, "shares_of_the_lowest_empty_state_percent": {"Ga 4s": 41, "H 1s": 12, "O 2p": 6, "P 3p": 1, "the rest": 40}}, "structure": {"cell": {"a": 6.618, "b": 7.661, "c": 7.25, "beta": 114.6}, "sites": [["Ga", "4c", 0.25, 0.25, 0], ["H", "8f", 0.0915, 0.0412, 0.7003], ["P", "4e", 0, 0.4187, 0.25], ["O", "4e", 0, 0.8819, 0.25], ["O", "8f", 0.0271, 0.306, 0.0887], ["O", "8f", 0.2095, 0.4647, 0.8479]], "relaxed_in": "r²SCAN", "starting_structure": "a guess, made by putting other elements into another crystal's structure, and relaxing or resizing it with learned potentials"}, "ground_state": {"method": "r²SCAN", "program": "our DFT code", "energy_above_hull_meV_per_atom": 0, "magnetic_order": "none"}, "notes_on_the_results": {"notes": ["The rest of the states lies in shells that aren't named, such as most elements' outer s, or in no orbital, as between the atoms. At the lowest empty state it is so large that the named shells are a poor description."]}, "run_times": {"this_property": ["Our DFT code, r²SCAN single point with density of states (18 atoms, 144 k-points, 1,296-point k-mesh for the density of states): 38 s on 16 vCPUs (Intel Xeon)."]}}